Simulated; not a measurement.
{"material": "P4₂/mnm SnO₂(101) on Pnma TlAgTe(101)", "family": "junctions of semiconductors and insulators", "design": {"substrate": "TlAgTe", "film": "SnO2", "fit": 1}, "method": "One abrupt interface between two stoichiometric slabs in vacuum, at 0 K, with the film strained to the substrate. Indices are on the axes of each space group's standard setting. Each crystal was relaxed beforehand in r²SCAN+rVV10 in VASP. The learned potential PET-MAD ranked its faces and endings, and with D3 chose the arrangement, and but for magnetic metals and some other magnets set the film's thinning and inner displacements and each slab's far face, which DFT holds as they are. r²SCAN+rVV10 in our DFT code (PAW, 480 eV, dipole correction) relaxed up to 6 Å on each side of the interface, and the same atoms of each slab alone, for up to three pairs of endings. The values are those of the pair with the highest work of separation less the cost of its two cuts, which is the potential's less what the bare slabs gain in DFT. Band edges are those of the unstrained bulk crystals in HSE06, plus any spin–orbit shift from r²SCAN in VASP, lined up by the atoms' potentials in each slab's middle, and followed to the interface along any field there.", "check_against_measurements": {"summary": "The valence offsets were compared with published measurements on 103 pairs, whatever face was measured, and the conduction offsets on 40, many of them derived from measured gaps. They were 0.91 and 0.93 eV off (root mean square). Half of the valence offsets were within 0.38 eV, but 19 missed by over 1 eV, and the worst by 3.9 eV. Sorted afterwards, those with a face that is said to be made neutral by a partly filled plane, or with a warning of a field, did no better than predicting no change, and those with a gap of over 6 eV were about 1.2 eV off. The work and the dipole are unchecked. About a fifth of the library was added after this comparison: most of its magnets, ordered alloys and semimetals, every crystal of over 24 atoms, and those with Pr, Nd or a noble gas.", "properties": {"valence offset": {"bar": "missed, with a mean error in a change of 0.92 eV, against a bar of 0.35 and 1.76 for predicting no change", "least_change_taken_as_resolved": "0.95 eV"}, "conduction offset": {"bar": "missed, with a mean error in a change of 0.70 eV, against a bar of 0.35 and 1.42 for predicting no change", "least_change_taken_as_resolved": "0.95 eV"}}}, "warnings": ["Spin–orbit coupling may close or invert TlAgTe's gap, which these edges don't allow for, so they may be out by a few tenths of an eV.", "Nothing tests how far the two crystals would react in time, or whether this interface could be grown. Other faces, endings or oxygen contents can give very different values."], "caution": "Some of these results are doubtful; see the notes after them.", "substrate": {"formula": "TlAgTe", "space_group": "Pnma", "lattice_lengths_A": [8.725, 4.876, 7.83], "face": "(101)", "cells_in_the_ending": 1, "outer_planes_before_relaxing": "Tl₂Te, Ag at 0.5 Å, AgTe at 1.5 Å, AgTe at 2.4 Å", "on_the_relaxed_bare_face": "each element's outermost atom lies at a depth of 0.0 Å for Tl, 0.2 Å for Te and 1.3 Å for Ag", "hse06_gap_eV": 0.88, "r2scan_rvv10_gap_without_spin_orbit_coupling_eV": 0.83, "spin_orbit_coupling_included": true, "bare_ionisation_energy_eV": 4.48, "bare_electron_affinity_eV": 3.61}, "film": {"formula": "SnO2", "space_group": "P4_2/mnm", "lattice_lengths_A": [4.752, 4.752, 3.205], "face": "(101)", "cells_in_the_ending": 1, "outer_planes_before_relaxing": "O₂, Sn₂ at 0.8 Å, O₂ at 1.6 Å, O₂ at 2.7 Å", "on_the_relaxed_bare_face": "each element's outermost atom lies at a depth of 0.0 Å for O and 0.8 Å for Sn", "note": "The lattice lengths are the unstrained crystal's, and the bare levels the strained film's.", "hse06_gap_eV": 2.85, "r2scan_rvv10_gap_without_spin_orbit_coupling_eV": 1.75, "spin_orbit_coupling_included": true, "bare_ionisation_energy_eV": 8.63, "bare_electron_affinity_eV": 5.77}, "fit": "2 cells of SnO₂(101) on 1 of TlAgTe(101), with [010] along [010], in 57.2 Å² and 132 atoms; the film is strained by +2.6% and +2.3% in the plane and −1.8% along its normal", "values": {"valence_offset_eV": -2.85, "conduction_offset_eV": -0.88, "work_of_separation_J_per_m2": 0.97, "shortest_distance_across_A": 2.41, "interface_dipole_eV": 1.29, "alignment": "a broken gap (type III), with the lower conduction edge in SnO₂ and the higher valence edge in TlAgTe"}, "standard_errors": {"valence_offset_eV": 0.2, "conduction_offset_eV": 0.2, "interface_dipole_eV": 0.2}, "definitions": {"valence_offset_eV": "The film's valence edge less the substrate's.", "conduction_offset_eV": "The film's conduction edge less the substrate's.", "work_of_separation_J_per_m2": "The energy to part the interface into two relaxed slabs, with the film still strained.", "shortest_distance_across_A": "The shortest distance between an atom of the substrate and one of the film.", "interface_dipole_eV": "How far joining raises the film's levels against the substrate's, from where a common vacuum level puts them.", "standard_errors": "Rough allowances for tied endings, a field in a slab, charge in r²SCAN's bands or a semimetal's gap on the k-mesh. They aren't statistical, and leave out the method's own error."}, "search": ["the learned potential PET-MAD, with D3's dispersion, relaxed 32 placings, and has a work of separation of 0.91 J/m² for this one", "TlAgTe ends, before relaxing and in one cell of its face, in Tl₂Te, Ag at 0.5 Å, AgTe at 1.5 Å, AgTe at 2.4 Å", "SnO₂ ends, before relaxing and in one cell of its face, in O₂, Sn₂ at 0.8 Å, O₂ at 1.6 Å, O₂ at 2.7 Å"], "other_endings": [], "bonding": "shortest distance across 2.41 Å (O–Ag, the film's atom first); contacts within 1.17 times their covalent radii and 0.7 Å of both atoms' shortest: O–Ag 1.7 per nm² at 2.41 Å, Sn–Te 1.7 per nm² at 2.92 Å, Sn–Tl 1.7 per nm² at 3.04 Å", "structure": {"cell_A": [[4.876, 0.0, 0.0], [0.0, 11.723, 0.0], [0.0, 0.0, 53.76]], "symbols": "Tl Tl Te Ag Ag Te Te Ag Ag Te Tl Tl Tl Tl Te Ag Ag Te Te Ag Ag Te Tl Tl Tl Tl Te Ag Ag Te Te Ag Ag Te Tl Tl Tl Tl Te Ag Ag Te Te Ag Ag Te Tl Tl O O Sn Sn O O O O Sn Sn O O O O Sn Sn O O O O Sn Sn O O O O Sn Sn O O O O Sn Sn O O O O Sn Sn O O O O Sn Sn O O O O Sn Sn O O O O Sn Sn O O O O Sn Sn O O O O Sn Sn O O O O Sn Sn O O O O Sn Sn O O", "substrate_atoms": 48, "positions_from_the_learned_potential_A": [[1.22, 2.74, 6.92], [3.65, 8.36, 6.66], [1.21, 6.02, 6.89], [3.64, 0.15, 8.28], [3.65, 5.32, 8.13], [1.2, 10.59, 8.02], [3.66, 2.72, 9.33], [1.21, 7.98, 9.08], [1.22, 1.07, 10.02], [3.65, 7.32, 10.43], [1.21, 4.95, 10.53], [3.66, 10.65, 10.97], [1.22, 8.84, 12.59], [3.66, 3.14, 12.73], [1.22, 0.7, 12.87], [3.66, 6.58, 13.13], [3.66, 11.59, 14.08], [1.22, 5.47, 14.08], [3.66, 8.96, 15.03], [1.22, 2.84, 15.03], [1.22, 7.85, 15.98], [3.66, 2.01, 16.24], [1.22, 11.29, 16.38], [3.66, 5.59, 16.53], [1.22, 3.61, 18.41], [3.66, 9.63, 18.56], [1.22, 7.19, 18.7], [3.66, 1.35, 18.96], [3.66, 6.36, 19.91], [1.22, 0.24, 19.91], [3.66, 3.73, 20.85], [1.22, 9.33, 20.86], [1.22, 2.62, 21.81], [3.66, 8.5, 22.07], [1.22, 6.06, 22.21], [3.66, 0.36, 22.35], [1.2, 10.13, 24.31], [3.69, 4.5, 24.54], [1.27, 2.1, 24.49], [3.71, 7.97, 24.85], [3.75, 1.02, 25.52], [1.3, 6.8, 25.8], [3.53, 10.2, 26.72], [1.23, 4.25, 26.95], [1.01, 9.17, 27.69], [3.68, 3.33, 27.91], [1.38, 0.87, 27.69], [3.14, 6.61, 28.36], [4.1, 7.72, 47.09], [3.55, 4.79, 47.1], [2.81, 9.03, 46.25], [4.85, 6.1, 46.25], [1.12, 4.36, 45.58], [1.66, 7.29, 45.58], [4.09, 5.86, 44.39], [3.57, 8.8, 44.39], [2.58, 7.12, 43.69], [0.21, 4.19, 43.69], [1.13, 8.37, 42.9], [1.65, 5.44, 42.9], [4.08, 4.04, 41.88], [3.57, 6.97, 41.88], [2.61, 5.3, 41.08], [0.17, 8.23, 41.08], [1.14, 6.56, 40.29], [1.65, 9.49, 40.29], [4.08, 8.06, 39.27], [3.57, 5.13, 39.27], [2.61, 9.33, 38.47], [0.17, 6.4, 38.47], [1.14, 4.73, 37.68], [1.65, 7.66, 37.68], [4.08, 6.23, 36.66], [3.57, 9.16, 36.66], [2.61, 7.49, 35.86], [0.17, 4.56, 35.86], [1.14, 8.76, 35.07], [1.65, 5.83, 35.07], [4.1, 4.43, 34.03], [3.55, 7.34, 34.02], [2.62, 5.64, 33.24], [0.14, 8.58, 33.27], [1.18, 6.97, 32.46], [1.64, 4.0, 32.41], [4.08, 8.46, 31.35], [3.63, 5.47, 31.39], [2.53, 3.73, 30.57], [0.29, 6.69, 30.66], [1.35, 5.27, 29.73], [1.58, 8.11, 29.74], [4.1, 1.86, 47.09], [3.55, 10.65, 47.1], [2.81, 3.16, 46.25], [4.85, 0.23, 46.25], [1.12, 10.22, 45.58], [1.66, 1.43, 45.58], [4.09, 0.0, 44.39], [3.57, 2.93, 44.39], [2.58, 1.25, 43.69], [0.21, 10.05, 43.69], [1.13, 2.51, 42.9], [1.65, 11.3, 42.9], [4.08, 9.9, 41.88], [3.57, 1.11, 41.88], [2.61, 11.16, 41.08], [0.17, 2.37, 41.08], [1.14, 0.7, 40.29], [1.65, 3.63, 40.29], [4.08, 2.2, 39.27], [3.57, 11.0, 39.27], [2.61, 3.46, 38.47], [0.17, 0.53, 38.47], [1.14, 10.59, 37.68], [1.65, 1.8, 37.68], [4.08, 0.37, 36.66], [3.57, 3.3, 36.66], [2.61, 1.63, 35.86], [0.17, 10.42, 35.86], [1.14, 2.89, 35.07], [1.65, 11.69, 35.07], [4.09, 10.27, 34.03], [3.58, 1.48, 34.06], [2.64, 11.53, 33.3], [0.16, 2.76, 33.26], [1.14, 1.05, 32.6], [1.61, 9.87, 32.54], [4.04, 2.5, 31.45], [3.53, 11.35, 31.39], [2.44, 9.65, 30.73], [0.28, 0.8, 30.82], [1.13, 10.96, 29.84], [1.48, 2.11, 29.9]], "relaxed_positions_A": [[1.22, 2.74, 6.92], [3.65, 8.36, 6.66], [1.21, 6.02, 6.89], [3.64, 0.15, 8.28], [3.65, 5.32, 8.13], [1.2, 10.59, 8.02], [3.66, 2.72, 9.33], [1.21, 7.98, 9.08], [1.22, 1.07, 10.02], [3.65, 7.32, 10.43], [1.21, 4.95, 10.53], [3.66, 10.65, 10.97], [1.22, 8.84, 12.59], [3.66, 3.14, 12.73], [1.22, 0.7, 12.87], [3.66, 6.58, 13.13], [3.66, 11.59, 14.08], [1.22, 5.47, 14.08], [3.66, 8.96, 15.03], [1.22, 2.84, 15.03], [1.22, 7.85, 15.98], [3.66, 2.01, 16.24], [1.22, 11.29, 16.38], [3.66, 5.59, 16.53], [1.22, 3.61, 18.41], [3.66, 9.63, 18.56], [1.22, 7.19, 18.7], [3.66, 1.35, 18.96], [3.66, 6.36, 19.91], [1.22, 0.24, 19.91], [3.66, 3.73, 20.85], [1.22, 9.33, 20.86], [1.22, 2.62, 21.81], [3.66, 8.5, 22.07], [1.22, 6.06, 22.21], [3.66, 0.36, 22.35], [1.21, 10.1, 24.32], [3.69, 4.52, 24.47], [1.23, 2.05, 24.49], [3.71, 7.98, 24.85], [3.7, 0.97, 25.5], [1.32, 6.77, 25.81], [3.56, 10.2, 26.81], [1.28, 4.15, 26.77], [1.06, 9.16, 27.65], [3.71, 3.37, 27.92], [1.37, 0.87, 27.7], [3.11, 6.58, 28.36], [4.09, 7.72, 47.08], [3.54, 4.79, 47.08], [2.8, 9.02, 46.23], [4.84, 6.09, 46.23], [1.11, 4.35, 45.56], [1.65, 7.29, 45.56], [4.07, 5.86, 44.37], [3.56, 8.79, 44.37], [2.56, 7.11, 43.68], [0.2, 4.18, 43.68], [1.12, 8.36, 42.88], [1.64, 5.43, 42.88], [4.07, 4.03, 41.86], [3.56, 6.96, 41.86], [2.6, 5.29, 41.06], [0.16, 8.22, 41.07], [1.12, 6.55, 40.27], [1.63, 9.49, 40.27], [4.07, 8.06, 39.25], [3.56, 5.13, 39.25], [2.6, 9.32, 38.46], [0.16, 6.39, 38.46], [1.12, 4.72, 37.66], [1.63, 7.65, 37.66], [4.07, 6.23, 36.64], [3.56, 9.16, 36.64], [2.6, 7.49, 35.85], [0.16, 4.56, 35.85], [1.12, 8.75, 35.05], [1.63, 5.82, 35.05], [4.08, 4.42, 34.04], [3.55, 7.34, 34.01], [2.61, 5.65, 33.21], [0.13, 8.59, 33.24], [1.15, 6.96, 32.45], [1.63, 4.0, 32.41], [4.06, 8.47, 31.35], [3.63, 5.47, 31.41], [2.53, 3.75, 30.56], [0.26, 6.7, 30.63], [1.36, 5.28, 29.75], [1.56, 8.11, 29.75], [4.09, 1.86, 47.08], [3.54, 10.65, 47.08], [2.8, 3.16, 46.23], [4.84, 0.23, 46.23], [1.11, 10.22, 45.56], [1.65, 1.42, 45.56], [4.07, -0.0, 44.37], [3.56, 2.93, 44.37], [2.56, 1.25, 43.68], [0.2, 10.04, 43.68], [1.12, 2.5, 42.88], [1.64, 11.29, 42.88], [4.07, 9.89, 41.86], [3.56, 1.1, 41.86], [2.6, 11.15, 41.06], [0.16, 2.36, 41.07], [1.12, 0.69, 40.27], [1.63, 3.62, 40.27], [4.07, 2.2, 39.25], [3.56, 10.99, 39.25], [2.6, 3.46, 38.46], [0.16, 0.53, 38.46], [1.12, 10.58, 37.66], [1.63, 1.79, 37.66], [4.07, 0.37, 36.64], [3.56, 3.3, 36.64], [2.6, 1.63, 35.85], [0.16, 10.42, 35.85], [1.12, 2.89, 35.05], [1.63, 11.68, 35.05], [4.08, 10.27, 34.03], [3.57, 1.48, 34.05], [2.63, 11.53, 33.27], [0.15, 2.76, 33.24], [1.12, 1.04, 32.58], [1.62, 9.86, 32.52], [4.03, 2.51, 31.45], [3.52, 11.36, 31.38], [2.44, 9.66, 30.7], [0.26, 0.81, 30.79], [1.12, 10.97, 29.85], [1.5, 2.11, 29.92]], "largest_force_eV_per_A": 0.027}, "notes_on_the_results": {"warnings": ["The slab of SnO₂ carries a field, by which its levels are put 0.15 eV lower at the interface than in its middle. The values are less sure for that.", "In r²SCAN's narrower gaps the two crystals' bands overlap, so charge that passes between them may make the offsets too small."]}, "run_times": ["structure search with the learned potential PET-MAD and D3 (132 atoms): 336 s on 16 vCPUs (AMD EPYC).", "r²SCAN+rVV10 potentials and edges of a bulk crystal in our DFT code, 2 runs (6 to 12 atoms): 6 to 13 s each on 16 vCPUs (AMD EPYC, Intel Xeon).", "HSE06 band edges of a bulk crystal in our DFT code, 2 runs (6 to 12 atoms): 5 to 20 s each on 16 vCPUs (AMD EPYC).", "r²SCAN+rVV10 relaxation of a slab in our DFT code, 3 runs (48 to 132 atoms): 89 to 567 s each on 16 vCPUs (AMD EPYC, Intel Xeon).", "r²SCAN+rVV10 single point of a slab in our DFT code, 3 runs (48 to 132 atoms): 39 to 250 s each on 16 vCPUs (AMD EPYC, Intel Xeon)."]}